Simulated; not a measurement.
{"formula": "FrNbCl6", "space_group": "C2/c", "property": "band gap", "method": {"name": "HSE06, without phonons or spin–orbit coupling, but for the values that name the coupling", "program": "dft", "known_error": "We have no test on such crystals, and in our tests on other compounds of early transition metals HSE06 was usually wider than the measured gap, mostly an edge of absorption, by 0.4 to 1.0 eV."}, "notes": ["HSE06's band edges were sought on its k-mesh, at points where the ground state's bands lie at or near their edges, and where its own levels pointed to a narrower gap. So a place that symmetry doesn't fix is usually taken from those bands, and is only rough.", "The change that spin–orbit coupling makes to the gap is from HSE06 made self-consistent with it.", "Coordinates of k are in the reciprocal axes of the conventional cell.", "The remaining notes are on the crystal's structure and ground state.", "Nearly all the compounds of Fr from which the hull is built are copies of like elements' compounds, so a missing competing phase is likelier than usual."], "values": {"band_gap_eV": 3.41, "gap_type": "indirect, but nearly direct", "valence_top_at": "near k = (0.25, 0.03, −0.17)", "conduction_bottom_at": "zone-boundary point k = (0.5, 0.5, −0.5)", "least_direct_gap_eV": 3.43, "least_direct_gap_at": "zone-boundary point k = (0.5, 0.5, −0.5)", "band_gap_with_spin_orbit_eV": 3.38, "gap_type_with_spin_orbit": "indirect", "least_direct_gap_with_spin_orbit_eV": 3.41}, "structure": {"cell": {"a": 12.206, "b": 6.27, "c": 12.308, "beta": 101.32}, "sites": [["Fr", "4e", 0, 0.1093, 0.25], ["Nb", "4c", 0.25, 0.25, 0], ["Cl", "8f", 0.0804, 0.3915, 0.8987], ["Cl", "8f", 0.1531, 0.0582, 0.5393], ["Cl", "8f", 0.2155, 0.4166, 0.1627]], "relaxed_in": "r²SCAN+rVV10", "starting_structure": "a guess, made by putting other elements into another crystal's structure, with its cell estimated from like compounds, by learned potentials and a fit to DFT's volumes"}, "ground_state": {"method": "r²SCAN+rVV10", "program": "dft", "energy_above_hull_meV_per_atom": 0, "band_gap_eV": 2.58, "band_gap_with_spin_orbit_eV": 2.55, "magnetic_order": "none"}, "run_times": {"this_property": ["HSE06 single point with band energies, 2 runs (16 atoms): 10 s (15 k-points, bands at 2 k-points) and 14 s (24 k-points, bands at 5 k-points) on 32 vCPUs (AMD EPYC).", "HSE06+SOC single point with band energies (16 atoms, 15 k-points, bands at 2 k-points): 7.9 min on 32 vCPUs (AMD EPYC).", "Together these used 4.4 vCPU-hours."]}}